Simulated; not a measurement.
{"material": "Fm-3m Ca(111) on P-62m CaAgP(0001)", "family": "metals on semiconductors and insulators", "design": {"substrate": "CaAgP", "film": "Ca", "fit": 1}, "method": "One abrupt interface between two stoichiometric slabs in vacuum, at 0 K, with the film strained to the substrate. Indices are on the axes of each space group's standard setting. Each crystal was relaxed beforehand in r²SCAN+rVV10 in VASP. The learned potential PET-MAD ranked its faces and endings, and with D3 chose the arrangement, and but for magnetic metals and some other magnets set the film's thinning and inner displacements and each slab's far face, which DFT holds as they are. r²SCAN+rVV10 in our DFT code (PAW, 480 eV, dipole correction) relaxed up to 6 Å on each side of the interface, and the same atoms of each slab alone, for up to three pairs of endings. The values are those of the pair with the highest work of separation less the cost of its two cuts, which is the potential's less what the bare slabs gain in DFT. Band edges are those of the unstrained bulk crystals in HSE06, plus any spin–orbit shift from r²SCAN in VASP, lined up by the atoms' potentials in each slab's middle, and followed to the interface along any field there.", "check_against_measurements": {"summary": "The barriers were compared with published measurements on 249 pairs, whatever face was measured and with a pair's two barriers related by its measured gap, and were 0.45 eV off for electrons and 0.53 for holes (root mean square), with the largest misses on wide gaps. Their differences between two substrates under one metal beat predicting none, though for electrons only narrowly without the gaps of over 5 eV, but those between two metals on one substrate didn't: they were 0.44 eV off against 0.38, though 70% of those measured at 0.2 eV or more had the right sign. The works were compared with those of 62 pairs, mostly from liquid drops on ceramics or glass and then raised by 28% (the median by which the solid metals' calculated surface energies exceed their liquids' measured surface tensions), and were 0.76 J/m² too high on average, most of all on nitrides, SiC and diamond, and their differences were worse than predicting none (1.04 against 0.54 J/m²). The dipole is unchecked. Where two metals' barriers were calculated to differ by 0.65 eV or more, the measured difference was typically a third of that, so a ranking of metals is the calculation's, and may not hold in real contacts. The 25 electron barriers that were calculated at 0.6 eV or less, with 1.5 eV or more for holes, were 0.5 eV too low on average. About a fifth of the library was added after this comparison: most of its magnets, ordered alloys and semimetals, every crystal of over 24 atoms, and those with Pr, Nd or a noble gas. Eleven electron barriers with those metals, seven of them Cr's, were then 0.77 eV off, or 0.43 without Cr on BN, which was 2.2 eV too low. Three more were stopped unfinished.", "properties": {"electron barrier": {"bar": "missed, with an error in a change of substrate of 0.63 eV, against a bar of 0.40 and 1.31 for predicting no change", "least_change_taken_as_resolved": "0.65 eV"}, "hole barrier": {"bar": "missed, with an error in a change of substrate of 0.80 eV, against a bar of 0.40 and 1.71 for predicting no change", "least_change_taken_as_resolved": "0.8 eV"}}, "failed": {"a barrier's change between two metals on one substrate": "an error of 0.44 eV, against a bar of 0.40 and 0.38 for predicting no change", "work of separation": "an error in a change of 1.04 J/m², against a bar of 0.45 and 0.54 for predicting no change"}}, "known_limit": "Against measurements of liquid metals on crystals with a gap, this method's works of separation did worse than predicting no change. They are those of ideal, clean faces, and can be many times the measured ones, above all on diamond, SiC and nitrides.", "warnings": ["Nothing tests how far the two crystals would react in time, or whether this interface could be grown. Other faces, endings or oxygen contents can give very different values."], "caution": "Some of these results are doubtful; see the notes after them.", "substrate": {"formula": "CaAgP", "space_group": "P-62m", "lattice_lengths_A": [7.004, 7.004, 4.173], "face": "(0001)", "cells_in_the_ending": 2, "outer_planes_before_relaxing": "Ca₃P, Ag₆P₄ at 2.1 Å", "on_the_relaxed_bare_face": "each element's outermost atom lies at a depth of 0.0 Å for P, 0.3 Å for Ca and 2.1 Å for Ag", "hse06_gap_eV": 0.14, "r2scan_rvv10_gap_without_spin_orbit_coupling_eV": 0.08, "spin_orbit_coupling_included": true, "bare_ionisation_energy_eV": 2.25, "bare_electron_affinity_eV": 2.11}, "film": {"formula": "Ca", "space_group": "Fm-3m", "lattice_lengths_A": [5.555, 5.555, 5.555], "face": "(111)", "cells_in_the_ending": 1, "outer_planes_before_relaxing": "Ca, Ca at 3.2 Å", "note": "The lattice lengths are the unstrained crystal's, and the bare levels the strained film's.", "bare_work_function_eV": 3.03}, "fit": "6 cells of Ca(111) on 2 of CaAgP(0001), with [1-21] along [2-1-10], in 85.0 Å² and 132 atoms; the film is strained by +2.9% and +2.9% in the plane and −0.8% along its normal", "values": {"electron_barrier_eV": -0.2, "hole_barrier_eV": 0.34, "work_of_separation_J_per_m2": 1.13, "shortest_distance_across_A": 2.82, "interface_dipole_eV": 1.12}, "standard_errors": {"electron_barrier_eV": 0.2, "hole_barrier_eV": 0.2, "interface_dipole_eV": 0.2}, "definitions": {"electron_barrier_eV": "The substrate's conduction edge less the Fermi level.", "hole_barrier_eV": "The Fermi level less the substrate's valence edge.", "work_of_separation_J_per_m2": "The energy to part the interface into two relaxed slabs, with the film still strained.", "shortest_distance_across_A": "The shortest distance between an atom of the substrate and one of the film.", "interface_dipole_eV": "How far joining raises the film's levels against the substrate's, from where a common vacuum level puts them.", "standard_errors": "Rough allowances for tied endings, a field in a slab, charge in r²SCAN's bands or a semimetal's gap on the k-mesh. They aren't statistical, and leave out the method's own error."}, "search": ["the learned potential PET-MAD, with D3's dispersion, relaxed 32 placings, and has a work of separation of 1.21 J/m² for this one", "CaAgP(0001) is made neutral by a partly filled outer plane, and ends, before relaxing and in 2 cells of its face, in Ca₃P, Ag₆P₄ at 2.1 Å"], "other_endings": [], "bonding": "shortest distance across 2.82 Å (Ca–P, the film's atom first); contacts within 1.17 times their covalent radii and 0.7 Å of both atoms' shortest: Ca–P 9.4 per nm² at 2.82–3.06 Å, Ca–Ag 10.6 per nm² at 2.96–3.29 Å, Ca–Ca 11.8 per nm² at 3.22–3.61 Å", "structure": {"cell_A": [[-3.502, 6.066, 0.0], [-10.506, -6.066, 0.0], [0.0, 0.0, 50.4]], "symbols": "Ca Ca P Ca Ag Ag Ag P P Ag Ag Ag P P Ca Ca Ca P Ca Ca Ca P Ag Ag Ag P P Ag Ag Ag P P Ca Ca Ca P Ca Ca Ca P Ag Ag Ag P P Ag Ag Ag P P Ca Ca Ca P Ca Ca Ca P Ag Ag Ag P P Ag Ag Ag P P Ca Ca Ca P Ca Ca Ca P Ag Ag Ag P P Ag Ag Ag P P Ca Ca Ca P Ca Ca Ca P Ag Ag Ag P P Ag Ag Ag P P Ca Ca Ca P Ca Ca Ca Ca Ca Ca Ca Ca Ca Ca Ca Ca Ca Ca Ca Ca Ca Ca Ca Ca Ca Ca Ca Ca", "substrate_atoms": 108, "positions_from_the_learned_potential_A": [[-1.36, 2.35, 7.35], [-5.05, 3.7, 7.35], [-13.96, -0.08, 7.03], [-11.18, 0.16, 7.35], [-13.14, -1.5, 9.2], [-1.81, -0.0, 9.23], [-6.12, 1.55, 9.37], [-7.01, 4.03, 9.24], [-3.53, 2.02, 9.12], [-6.05, -1.65, 9.25], [-8.79, 0.01, 9.37], [-9.6, -4.5, 9.22], [-10.49, -2.0, 9.12], [-10.49, 2.02, 9.24], [-1.46, 2.53, 11.26], [-4.09, -0.02, 11.26], [-4.94, 3.59, 11.3], [-0.02, 0.03, 11.29], [-8.45, 2.49, 11.29], [-11.15, 0.01, 11.3], [-8.45, -2.53, 11.25], [-6.97, -0.05, 11.18], [-13.13, -1.52, 13.35], [-1.76, 0.0, 13.35], [-6.12, 1.52, 13.35], [-7.0, 4.04, 13.35], [-3.5, 2.02, 13.35], [-6.12, -1.52, 13.35], [-8.76, 0.0, 13.35], [-9.63, -4.54, 13.35], [-10.51, -2.02, 13.35], [-7.0, -4.04, 13.35], [-1.44, 2.5, 15.44], [-4.11, -0.0, 15.44], [-4.95, 3.56, 15.44], [0.0, 0.0, 15.44], [-8.45, 2.5, 15.44], [-11.12, -0.0, 15.44], [-8.45, -2.5, 15.44], [-7.0, -0.0, 15.44], [-13.13, -1.52, 17.52], [-1.76, 0.0, 17.52], [-6.12, 1.52, 17.52], [-7.0, 4.04, 17.52], [-3.5, 2.02, 17.52], [-6.12, -1.52, 17.52], [-8.76, 0.0, 17.52], [-9.63, -4.54, 17.52], [-10.51, -2.02, 17.52], [-7.0, -4.04, 17.52], [-1.44, 2.5, 19.61], [-4.11, -0.0, 19.61], [-4.95, 3.56, 19.61], [0.0, 0.0, 19.61], [-8.45, 2.5, 19.61], [-11.12, -0.0, 19.61], [-8.45, -2.5, 19.61], [-7.0, -0.0, 19.61], [-13.13, -1.52, 21.69], [-1.76, 0.0, 21.69], [-6.12, 1.52, 21.69], [-7.0, 4.04, 21.69], [-3.5, 2.02, 21.69], [-6.12, -1.52, 21.69], [-8.76, 0.0, 21.69], [-9.63, -4.54, 21.69], [-10.51, -2.02, 21.69], [-7.0, -4.04, 21.69], [-1.44, 2.5, 23.78], [-4.11, -0.0, 23.78], [-4.95, 3.56, 23.78], [0.0, 0.0, 23.78], [-8.45, 2.5, 23.78], [-11.12, -0.0, 23.78], [-8.45, -2.5, 23.78], [-7.0, -0.0, 23.78], [-13.13, -1.52, 25.87], [-1.76, 0.0, 25.87], [-6.12, 1.52, 25.87], [-7.0, 4.04, 25.87], [-3.5, 2.02, 25.87], [-6.12, -1.52, 25.87], [-8.76, 0.0, 25.87], [-9.63, -4.54, 25.87], [-10.51, -2.02, 25.87], [-7.0, -4.04, 25.87], [-11.96, -3.55, 27.98], [-4.06, 0.01, 27.91], [-4.9, 3.6, 27.92], [-10.52, -6.03, 27.98], [-8.45, 2.5, 27.87], [-11.17, -0.02, 27.92], [-8.49, -2.55, 27.92], [-7.0, -0.02, 27.92], [-13.2, -1.36, 30.35], [-1.62, 0.02, 30.31], [-6.07, 1.46, 29.86], [-6.95, 4.07, 29.95], [-3.5, 2.04, 30.07], [-6.15, -1.5, 29.94], [-8.75, -0.08, 29.88], [-9.7, -4.64, 30.34], [-10.52, -1.99, 30.09], [-10.55, 1.98, 29.97], [-4.07, -0.03, 32.01], [-8.41, 2.45, 31.62], [-8.44, -2.54, 32.03], [-6.98, -0.03, 32.16], [-2.27, -0.27, 43.37], [-8.1, 1.75, 40.27], [-6.83, 3.9, 37.08], [-7.56, 1.3, 34.57], [-5.77, -2.29, 43.37], [-11.6, -0.27, 40.27], [-10.54, 1.68, 36.89], [-10.86, 0.08, 32.15], [-5.77, 1.75, 43.37], [-8.1, -2.29, 40.27], [-6.98, -0.3, 37.55], [-6.0, -1.7, 34.48], [-9.27, -4.31, 43.37], [-4.6, 3.77, 40.27], [-3.4, 5.75, 37.33], [-12.05, -3.39, 32.15], [-9.27, -0.27, 43.37], [-1.1, 1.75, 40.27], [-10.34, -2.25, 35.9], [-3.53, 6.05, 33.79], [-2.27, 3.78, 43.37], [-4.6, -0.27, 40.27], [-3.52, 1.73, 35.9], [-5.11, 3.39, 32.08]], "relaxed_positions_A": [[-1.36, 2.35, 7.35], [-5.05, 3.7, 7.35], [-13.96, -0.08, 7.03], [-11.18, 0.16, 7.35], [-13.14, -1.5, 9.2], [-1.81, -0.0, 9.23], [-6.12, 1.55, 9.37], [-7.01, 4.03, 9.24], [-3.53, 2.02, 9.12], [-6.05, -1.65, 9.25], [-8.79, 0.01, 9.37], [-9.6, -4.5, 9.22], [-10.49, -2.0, 9.12], [-10.49, 2.02, 9.24], [-1.46, 2.53, 11.26], [-4.09, -0.02, 11.26], [-4.94, 3.59, 11.3], [-0.02, 0.03, 11.29], [-8.45, 2.49, 11.29], [-11.15, 0.01, 11.3], [-8.45, -2.53, 11.25], [-6.97, -0.05, 11.18], [-13.13, -1.52, 13.35], [-1.76, 0.0, 13.35], [-6.12, 1.52, 13.35], [-7.0, 4.04, 13.35], [-3.5, 2.02, 13.35], [-6.12, -1.52, 13.35], [-8.76, 0.0, 13.35], [-9.63, -4.54, 13.35], [-10.51, -2.02, 13.35], [-7.0, -4.04, 13.35], [-1.44, 2.5, 15.44], [-4.11, 0.0, 15.44], [-4.95, 3.56, 15.44], [0.0, 0.0, 15.44], [-8.45, 2.5, 15.44], [-11.12, 0.0, 15.44], [-8.45, -2.5, 15.44], [-7.0, 0.0, 15.44], [-13.13, -1.52, 17.52], [-1.76, 0.0, 17.52], [-6.12, 1.52, 17.52], [-7.0, 4.04, 17.52], [-3.5, 2.02, 17.52], [-6.12, -1.52, 17.52], [-8.76, 0.0, 17.52], [-9.63, -4.54, 17.52], [-10.51, -2.02, 17.52], [-7.0, -4.04, 17.52], [-1.44, 2.5, 19.61], [-4.11, 0.0, 19.61], [-4.95, 3.56, 19.61], [0.0, 0.0, 19.61], [-8.45, 2.5, 19.61], [-11.12, 0.0, 19.61], [-8.45, -2.5, 19.61], [-7.0, 0.0, 19.61], [-13.13, -1.52, 21.69], [-1.76, 0.0, 21.69], [-6.12, 1.52, 21.69], [-7.0, 4.04, 21.69], [-3.5, 2.02, 21.69], [-6.12, -1.52, 21.69], [-8.76, 0.0, 21.69], [-9.63, -4.54, 21.69], [-10.51, -2.02, 21.69], [-7.0, -4.04, 21.69], [-1.44, 2.5, 23.78], [-4.11, 0.0, 23.78], [-4.95, 3.56, 23.78], [0.0, 0.0, 23.78], [-8.45, 2.5, 23.78], [-11.12, 0.0, 23.78], [-8.45, -2.5, 23.78], [-7.0, 0.0, 23.78], [-13.13, -1.52, 25.87], [-1.76, 0.0, 25.87], [-6.12, 1.52, 25.87], [-7.0, 4.04, 25.87], [-3.5, 2.02, 25.87], [-6.12, -1.52, 25.87], [-8.76, 0.0, 25.87], [-9.63, -4.54, 25.87], [-10.51, -2.02, 25.87], [-7.0, -4.04, 25.87], [-11.96, -3.55, 28.01], [-4.06, 0.01, 27.94], [-4.9, 3.61, 27.95], [-10.53, -6.03, 27.96], [-8.45, 2.5, 27.89], [-11.18, -0.02, 27.95], [-8.48, -2.55, 27.94], [-7.0, -0.02, 27.91], [-13.21, -1.37, 30.35], [-1.63, 0.02, 30.3], [-6.06, 1.48, 29.9], [-6.97, 4.06, 29.97], [-3.5, 2.05, 30.09], [-6.14, -1.5, 29.96], [-8.76, -0.08, 29.9], [-9.7, -4.64, 30.31], [-10.53, -2.01, 30.09], [-10.54, 2.0, 29.97], [-4.06, -0.02, 32.07], [-8.41, 2.43, 31.65], [-8.47, -2.56, 32.07], [-6.97, -0.06, 32.07], [-2.23, -0.28, 43.3], [-8.07, 1.74, 40.19], [-6.74, 3.89, 36.9], [-7.61, 1.18, 34.51], [-5.74, -2.3, 43.3], [-11.57, -0.28, 40.19], [-10.55, 1.65, 36.81], [-10.89, 0.07, 32.18], [-5.74, 1.75, 43.3], [-8.07, -2.3, 40.19], [-6.91, -0.31, 37.5], [-6.01, -1.73, 34.44], [-9.24, -4.32, 43.3], [-4.57, 3.77, 40.19], [-3.37, 5.76, 37.29], [-12.05, -3.39, 32.18], [-9.24, -0.28, 43.3], [-1.06, 1.74, 40.19], [-10.32, -2.26, 35.91], [-3.51, 6.07, 33.78], [-2.23, 3.77, 43.3], [-4.57, -0.28, 40.19], [-3.47, 1.71, 35.92], [-5.11, 3.4, 32.15]], "largest_force_eV_per_A": 0.022}, "notes_on_the_results": {"warnings": ["CaAgP's bare levels, and so the dipole, are those of its partly filled plane, and may be far from a real surface's. So may the line-up, where the crystals hardly bond.", "The Fermi level has reached r²SCAN's own conduction band, whose carriers hold it back, so the barriers are less sure. The edges are read just behind the relaxed atoms.", "A negative barrier's size isn't reliable, since the edges were corrected after the charge had settled, and the k-mesh misses the band's extremum. It means that there is little or no barrier, and that the other is about the gap.", "The joined cell has rearranged, moving an atom of Ca in Ca by 3.0 Å, and another search could end elsewhere.", "In the joined cell, through much of the slab of Ca, some distances between neighbours have changed by about 0.7 Å beyond any strain, so it may no longer have the structure that is named."]}, "run_times": ["structure search with the learned potential PET-MAD and D3 (132 atoms): 250 s on 16 vCPUs (Intel Xeon).", "r²SCAN+rVV10 potentials and edges of a bulk crystal in our DFT code (9 atoms): 7 s on 16 vCPUs (AMD EPYC).", "HSE06 band edges of a bulk crystal in our DFT code (9 atoms): 9 s on 16 vCPUs (AMD EPYC).", "r²SCAN+rVV10 relaxation of a slab in our DFT code, 2 runs (108 to 132 atoms): 253 to 453 s each on 16 vCPUs (Intel Xeon).", "r²SCAN+rVV10 single point of a slab in our DFT code (132 atoms): 207 s on 60 vCPUs (Intel Xeon).", "r²SCAN+rVV10 single point of a slab in our DFT code (108 atoms): 413 s on 16 vCPUs (Intel Xeon).", "r²SCAN+rVV10 relaxation of a slab in our DFT code (24 atoms): 252 s on 16 vCPUs (Intel Xeon).", "r²SCAN+rVV10 single point of a slab in our DFT code (24 atoms): 144 s on 16 vCPUs (Intel Xeon)."]}